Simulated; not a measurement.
{"series": "Adsorption of light diatomic gases on α-cristobalite SiO₂(101) with 2.4 OSiMe₃ and 2.4 OH per nm²", "what_changes": "the molecule", "about": "These values are gathered from the members' own records, and the series may have further members that aren't given here. A pair of members is compared in the methods that have both. The methods disagree on it if two put it in opposite orders, each by more than any stated margin, and it's otherwise too close to tell if one is within that margin. Signs are counted likewise. A percentage is null where the mean size is within the margin. Agreement between methods doesn't show that they're right.", "quantities": [{"quantity": "adsorption energy, in eV", "methods_and_checks": ["Plane-wave PAW DFT, with one adsorbate in a periodic slab's cell. A learned potential proposed the poses, r²SCAN+rVV10 relaxed the best, and the other functionals took its lowest structure, which they relaxed again on metals and left as it was elsewhere, so another form may be lower in them. Each value is for the lowest structure found in which the adsorbate stays whole, counted from the clean slab and the free adsorbate, and is negative for binding. A member that reacted in every start, or in effect in its lowest structure, is missing. Reactions weren't searched for and no barrier was calculated, so a member with no remark on a lower product may be only metastable too. Members can also differ in their cell, as each one's coverage shows, and unlike surfaces in their slab's thickness and in how fully they're ended."], "members": [{"member": "H2", "note": "0.6 per nm²; no bond to the surface, reaching below the outermost atoms; its class is unchecked against measurements", "r²SCAN+rVV10": -0.1, "rev-vdW-DF2": -0.11, "RPBE-D3": -0.13, "HSE06-D3": -0.12, "ωB97M-V": -0.12}, {"member": "N2", "note": "0.6 per nm²; hydrogen-bonded, reaching below the outermost atoms; its class is unchecked against measurements", "r²SCAN+rVV10": -0.21, "rev-vdW-DF2": -0.19, "RPBE-D3": -0.19, "HSE06-D3": -0.21, "ωB97M-V": -0.21}, {"member": "CO", "note": "0.6 per nm²; no bond to the surface, reaching below the outermost atoms; its class is unchecked against measurements", "r²SCAN+rVV10": -0.28, "rev-vdW-DF2": -0.25, "RPBE-D3": -0.23, "HSE06-D3": -0.29, "ωB97M-V": -0.28}, {"member": "NO", "note": "0.6 per nm²; hydrogen-bonded, reaching below the outermost atoms; the search also met a lower product of a reaction, at -1.17 eV in r²SCAN+rVV10; its class is unchecked against measurements", "r²SCAN+rVV10": -0.26, "rev-vdW-DF2": -0.23, "RPBE-D3": -0.2, "HSE06-D3": -0.23, "ωB97M-V": -0.25}, {"member": "O2", "note": "0.6 per nm²; no bond to the surface, reaching below the outermost atoms; the search also met a lower product of a reaction, at -1.96 eV in r²SCAN+rVV10; its class is unchecked against measurements", "r²SCAN+rVV10": -0.21, "rev-vdW-DF2": -0.17, "RPBE-D3": -0.15, "HSE06-D3": -0.16, "ωB97M-V": -0.2}], "agreement": {"margin": 0.05, "all methods": {"on_each_member's_sign": {"agree": 5, "disagree": 0}, "on_each_pair's_order": {"agree": 4, "disagree": 0, "too_close_to_tell": 6}}, "rev-vdW-DF2 against r²SCAN+rVV10": {"on_each_member's_sign": {"agree": 5, "disagree": 0}, "on_each_pair's_order": {"agree": 6, "disagree": 0, "too_close_to_tell": 4}, "mean_difference": 0.022, "mean_absolute_difference_as_percent_of_the_mean_size": 12.3, "mean_absolute_difference_in_changes_between_members_as_percent_of_their_mean_size": 26.8}, "RPBE-D3 against r²SCAN+rVV10": {"on_each_member's_sign": {"agree": 5, "disagree": 0}, "on_each_pair's_order": {"agree": 4, "disagree": 0, "too_close_to_tell": 6}, "mean_difference": 0.032, "mean_absolute_difference_as_percent_of_the_mean_size": 20.8, "mean_absolute_difference_in_changes_between_members_as_percent_of_their_mean_size": 53.7}, "HSE06-D3 against r²SCAN+rVV10": {"on_each_member's_sign": {"agree": 5, "disagree": 0}, "on_each_pair's_order": {"agree": 5, "disagree": 0, "too_close_to_tell": 5}, "mean_difference": 0.01, "mean_absolute_difference_as_percent_of_the_mean_size": 10.4, "mean_absolute_difference_in_changes_between_members_as_percent_of_their_mean_size": 43.9}, "ωB97M-V against r²SCAN+rVV10": {"on_each_member's_sign": {"agree": 5, "disagree": 0}, "on_each_pair's_order": {"agree": 6, "disagree": 0, "too_close_to_tell": 4}, "mean_difference": 0.0, "mean_absolute_difference_as_percent_of_the_mean_size": 3.8, "mean_absolute_difference_in_changes_between_members_as_percent_of_their_mean_size": 17.1}}}]}